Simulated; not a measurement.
{"formula": "MnAl10", "space_group": "Fd-3m", "property": "orbital make-up of the electronic states", "method": {"name": "r²SCAN, with Löwdin's projections of the states", "program": "our DFT code", "known_error": "In our tests on 61 crystals, our DFT code and VASP agreed within 0.05 eV on a centre and 1 point on a share nine times in ten, but another choice of orbitals often changes a share by 10 to 60% of itself, and typically moves a centre by 0.1 eV, or by 0.3 for an early metal's d and 0.7 for a metal's p."}, "notes": ["Our DFT code projects the states on free atoms' orbitals, made orthogonal by Löwdin's method, and our own script averages over energy, so counts and shares are approximate.", "A shell's centre is the mean energy of the middle 80% of its filled states, over all its element's atoms, and its marks are the means around their 10% and 90% points. Its count includes its share of the bonds, so a formally empty shell has one too.", "Energies are from the Fermi level, and states are counted down to −12 eV, or −17 for Al 3p. A shell may have gaps between its marks, so its centre is a mean and needn't be a level. Weight in a distant band can pull a mark far out, and the centre too.", "Densities of states are of both spins, and are converged to about 5%, except beside narrow peaks and in dips. Those at the Fermi level are averaged over about 0.1 eV, so beside a steep edge they take in its tail.", "The rest of the states lies in shells that aren't named, such as most elements' outer s, or in no orbital, as between the atoms. Most metals' empty p shells aren't projected on, so their neighbours' counts and shares take in part of that weight.", "The remaining notes are on the crystal's structure and ground state.", "r²SCAN can give a metal moments that are too large, or that the real one lacks, and can choose the wrong order."], "values": {"filled_shells": {"Mn 3d": {"electrons_per_atom": 6.1, "centre_eV": -2.53, "lower_mark_eV": -4.3, "upper_mark_eV": -0.8}, "Al 3p": {"electrons_per_atom": 2.1, "centre_eV": -4.36, "lower_mark_eV": -8.8, "upper_mark_eV": -1.0}}, "states_at_the_fermi_level_per_eV_per_atom": 0.32, "mean_states_per_eV_per_atom_in_ranges_from_the_fermi_level": {"−1.5 to 0 eV": 0.36, "−0.3 to 0 eV": 0.38, "0 to 0.3 eV": 0.34, "0 to 1.5 eV": 0.45}, "shares_at_the_fermi_level_percent": {"Al 3p": 49, "Mn 3d": 18, "the rest": 33}, "states_at_the_fermi_level_per_eV_per_atom_of_its_element": {"Mn 3d": 0.62, "Al 3p": 0.17}}, "structure": {"origin_choice": 2, "cell": {"a": 14.267}, "sites": [["Mn", "16c", 0, 0, 0], ["Al", "16d", 0.5, 0.5, 0.5], ["Al", "48f", 0.2628, 0.125, 0.125], ["Al", "96g", 0.0594, 0.0594, 0.8237]], "relaxed_in": "r²SCAN", "starting_structure": "a guess, made by putting other elements into another crystal's structure, and relaxing or resizing it with learned potentials"}, "ground_state": {"method": "r²SCAN", "program": "our DFT code", "energy_above_hull_meV_per_atom": 59, "magnetic_order": "ferromagnetic"}, "notes_on_the_results": {"notes": ["Within 1.5 eV of the Fermi level the density of states, per eV and atom and averaged over about 0.1 eV, is highest (0.55) at +1.10 eV. Within 1.5 eV of the Fermi level it is lowest (0.29) at −0.95 eV."]}, "run_times": {"this_property": ["Our DFT code, r²SCAN single point with density of states (44 atoms, 5×5×5 k-mesh, 8×8×8 k-mesh for the density of states, spin-polarised): 73 s on 16 vCPUs (AMD EPYC)."]}}